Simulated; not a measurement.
{"formula": "NbMnNi6", "space_group": "P4/mmm", "property": "orbital make-up of the electronic states", "method": {"name": "r²SCAN, with Löwdin's projections of the states", "program": "our DFT code", "known_error": "In our tests on 61 crystals, our DFT code and VASP agreed within 0.05 eV on a centre and 1 point on a share nine times in ten, but another choice of orbitals often changes a share by 10 to 60% of itself, and typically moves a centre by 0.1 eV, or by 0.3 for an early metal's d and 0.7 for a metal's p."}, "notes": ["Our DFT code projects the states on free atoms' orbitals, made orthogonal by Löwdin's method, and our own script averages over energy, so counts and shares are approximate.", "A shell's centre is the mean energy of the middle 80% of its filled states, over all its element's atoms, and its marks are the means around their 10% and 90% points. Its count includes its share of the bonds, so a formally empty shell has one too.", "Energies are from the Fermi level, and states are counted down to −12 eV, or −17 for Nb 4d. A shell may have gaps between its marks, so its centre is a mean and needn't be a level. Weight in a distant band can pull a mark far out, and the centre too.", "Densities of states are of both spins, and are converged to about 5%, except beside narrow peaks and in dips. Those at the Fermi level are averaged over about 0.1 eV, so beside a steep edge they take in its tail.", "The rest of the states lies in shells that aren't named, such as most elements' outer s, or in no orbital, as between the atoms. Most metals' empty p shells aren't projected on, so their neighbours' counts and shares take in part of that weight.", "The remaining notes are on the crystal's structure and ground state.", "r²SCAN can give a metal moments that are too large, or that the real one lacks, and can choose the wrong order."], "structure": {"cell": {"a": 3.606, "c": 7.159}, "sites": [["Nb", "1a", 0, 0, 0], ["Mn", "1b", 0, 0, 0.5], ["Ni", "1c", 0.5, 0.5, 0], ["Ni", "1d", 0.5, 0.5, 0.5], ["Ni", "4i", 0, 0.5, 0.2521]], "relaxed_in": "r²SCAN", "starting_structure": "a guess, made by putting other elements into a known structure and scaling its cell"}, "values": {"filled_shells": {"Nb 4d": {"electrons_per_atom": 4.4, "centre_eV": -3.57, "lower_mark_eV": -5.3, "upper_mark_eV": -1.2}, "Mn 3d": {"electrons_per_atom": 5.6, "centre_eV": -2.79, "lower_mark_eV": -4.7, "upper_mark_eV": -0.9}, "Ni 3d": {"electrons_per_atom": 8.8, "centre_eV": -2.14, "lower_mark_eV": -4.0, "upper_mark_eV": -0.8}}, "states_at_the_fermi_level_per_eV_per_atom": 0.53, "mean_states_per_eV_per_atom_in_ranges_from_the_fermi_level": {"−1.5 to 0 eV": 1.65, "−0.3 to 0 eV": 0.64, "0 to 0.3 eV": 0.31, "0 to 1.5 eV": 0.74}, "shares_at_the_fermi_level_percent": {"Ni 3d": 82, "Nb 4d": 5, "Mn 3d": 4, "the rest": 8}, "states_at_the_fermi_level_per_eV_per_atom_of_its_element": {"Nb 4d": 0.23, "Mn 3d": 0.17, "Ni 3d": 0.58}}, "ground_state": {"method": "r²SCAN", "program": "our DFT code", "energy_above_hull_meV_per_atom": 16, "magnetic_order": "ferromagnetic"}, "notes_on_the_results": {"notes": ["Within 1.5 eV of the Fermi level the density of states, per eV and atom and averaged over about 0.1 eV, is highest (2.52) at −1.40 eV. Within 1.5 eV of the Fermi level it is lowest (0.14) at +0.35 eV."]}, "run_times": {"this_property": ["Our DFT code, r²SCAN single point with density of states (8 atoms, 500 k-points, 2,916-point k-mesh for the density of states, spin-polarised): 59 s on 16 vCPUs (Intel Xeon)."]}}